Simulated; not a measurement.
{"property": "the segregation of a surface solute to a step, and its effect on the step's energy", "crystal": "bcc Mo", "terrace": "(110)", "step": "the step along [1-11]", "guest": "Al", "series": ["Solutes at the step along [1-11] on Mo(110), by the guest", "Al as a solute at steps, by the surface and its step"], "method": "Plane-wave PAW DFT in VASP 6.6.1, in r²SCAN+rVV10, PBEsol and RPBE, with the datasets Al and Mo_pv (made for PBE), a cutoff of 400 eV and 0.3 eV of first-order Methfessel–Paxton smearing, from which the energies are extrapolated to none. In rVV10, b is 11.95. PBEsol relaxed the atoms, keeping their symmetry, until no force passed 0.020 eV/Å, with rough real-space projectors and 8 k-points in the whole zone. Each method's energy is a single point on that structure, stretched to the method's own bulk lattice, on 18 k-points in PBEsol and as dense a mesh in the others. The runs have no spin. There is no spin–orbit, zero-point or thermal term. No reconstruction was tried, though some real faces and edges have one. The slab is a (5 4 -1) vicinal face of 69 atoms, about 5 layers thick with its lowest 33 atoms held, whose terraces are 11.5 Å wide. It has one guest in each 8.1 Å along the steps. All sites share that cell and k-mesh, and the single points have a dipole correction.", "definitions": "The guest took the place of one Mo atom in the top layer: in the terrace's middle, in the step's edge, or in its foot, which is the lower terrace's first bare row. It was also added against the step, where the next row would begin, and in each sort of hollow in the terrace's middle. Those slabs have one more Mo atom, which is counted at the bulk metal's energy, as if it came from a kink. Deeper sites, kinks and pairs of guests weren't tried, and any of them may lie lower. The binding is the lowest energy in the terrace's middle less the lowest at the step, so a positive one means that the guest gathers at steps. The ratio of occupancies is the Boltzmann factor of that alone, for dilute guests in equilibrium. The change in the step's energy is for moving one guest from the terraces to each 8.1 Å of step. Distances are PBEsol's, with the edge and the terrace's plane taken at the unrelaxed sites, and neighbours' coordinates are along the step, across it towards the lower terrace, and up from the terrace. A change in the work function is from the clean slab's, is converged only to about 0.04 eV, and is left out where a run's density hadn't settled enough for that.", "known_errors": "This method missed our check against 30 observations of whether a guest gathers at steps, which asked it to beat always guessing steps. The sign of r²SCAN+rVV10's binding was right in 27 of the 29 that it was run on, and PBEsol's and RPBE's in 28 of 30, exactly as many as by that guess. Every wrong sign was that of a binding within about 0.06 eV of zero, and r²SCAN+rVV10's for Fe in Pt compared unlike magnetic states. The test is weak: only two of the observed guests stay on terraces, several were seen as rows and not as single atoms, and it doesn't test the binding's size. Those counts are for our usual k-mesh. On a denser one, r²SCAN+rVV10's binding of S on Cu(100) goes from just under zero to 0.02 eV, which makes that sign wrong too. The cell's size is the largest numerical error that we found. In PBEsol tests of guests on Cu, Mo and Ru, terraces about 1.5 times as wide moved the binding by 0.01 to 0.12 eV, which is 5 to 40% of those over 0.1 eV. From five to seven layers, that of Cu in Mo ranged from 0.30 to 0.35 eV. From five to eight, that of In in Cu fell from 0.13 to 0.09 eV, though on a denser k-mesh only from 0.11 to 0.10. Denser meshes moved four guests' bindings by at most 0.02 eV (17%), but that of S on a thinner slab of Cu(100) from 0.03 to 0.06 eV. For 40 guests on Cu and Ag that we chose for their sensitivity to the mesh, one 1.4 times as dense each way as our usual one moved the bindings by a median of 0.03 eV and by at most 0.05 eV, and those over 0.1 eV by 4 to 30%. On Al, a mesh 1.7 times as dense each way as our usual one moved them by up to 0.05 eV, which took that of Ag from 0.25 to 0.20 eV (20%). Relaxing in each method moved those of In and O on Cu, which have no spin, by under 0.01 eV (5%). In r²SCAN+rVV10 it lowered that of Mo in Cu, whose moment differs between methods, by 0.03 eV (19%). Randomly moved starts found no lower site in four cases.", "binding_to_the_step_eV": {"r²SCAN+rVV10": 0.1, "PBEsol": 0.09, "RPBE": 0.05}, "agreement": "Its sign is too close to tell in at least one method, which is within 0.05 eV of zero.", "energies_relative_to_that_in_the_terrace_eV": {"in the edge": {"r²SCAN+rVV10": -0.1, "PBEsol": -0.09, "RPBE": -0.05}, "in the foot": {"r²SCAN+rVV10": 0.7, "PBEsol": 0.66, "RPBE": 0.6}, "added against the step": {"r²SCAN+rVV10": 0.26, "PBEsol": 0.23, "RPBE": 0.29}, "added on the terrace": {"r²SCAN+rVV10": 1.19, "PBEsol": 1.14, "RPBE": 1.11}}, "lowest_at_the_step": {"r²SCAN+rVV10": "in the edge", "PBEsol": "in the edge", "RPBE": "in the edge"}, "check_of_the_k_mesh": "On the relaxations' mesh, which is about 1.5 times as coarse each way, PBEsol's binding changes by +43 meV (48%), and its energies relative to the terrace by up to 51 meV. The values' own mesh usually errs by much less.", "log10_of_the_ratio_of_the_best_step_site's_occupancy_to_the_best_terrace_site's": {"25 °C": {"r²SCAN+rVV10": 1.7, "PBEsol": 1.5, "RPBE": 0.8}, "200 °C": {"r²SCAN+rVV10": 1.1, "PBEsol": 0.9, "RPBE": 0.5}, "400 °C": {"r²SCAN+rVV10": 0.8, "PBEsol": 0.7, "RPBE": 0.4}}, "change_in_the_step's_energy_at_this_coverage_meV_per_ang": {"r²SCAN+rVV10": -12, "PBEsol": -11, "RPBE": -6}, "clean_step_energy_from_thicker_slabs_meV_per_ang": {"r²SCAN+rVV10": 179, "PBEsol": 168, "RPBE": 142}, "sites": [{"site": 1, "place": "in the terrace", "nearest_atoms": "6 Mo of the terrace at 2.75 to 3.09 Å and 4 Mo beneath the surface at 2.82 to 3.17 Å", "above_the_terrace's_plane_ang": 0.1, "energy_relative_to_that_in_the_terrace_eV": {"r²SCAN+rVV10": 0.0, "PBEsol": 0.0, "RPBE": 0.0}, "change_in_the_work_function_eV": {"PBEsol": 0.01}, "neighbours_from_the_guest_ang": ["Mo 0.98 2.57 -0.23", "Mo 2.75 0.04 -0.20", "Mo -2.75 -0.03 -0.19", "Mo -0.91 -2.60 -0.20", "Mo 0.91 -1.28 -2.34", "Mo -0.91 1.28 -2.34", "Mo -1.76 2.45 -0.21", "Mo 1.81 -2.50 -0.19", "Mo -1.78 -1.26 -2.29", "Mo 1.79 1.26 -2.30"]}, {"site": 2, "place": "in the edge", "nearest_atoms": "2 Mo beneath the surface at 2.68 to 3.07 Å, 2 Mo of the foot at 2.73 to 3.02 Å, 2 Mo of the edge at 2.74 to 2.75 Å and 2 Mo of the terrace at 2.75 to 3.02 Å", "beyond_the_edge_ang": -0.05, "above_the_edge_ang": -0.06, "energy_relative_to_that_in_the_terrace_eV": {"r²SCAN+rVV10": -0.1, "PBEsol": -0.09, "RPBE": -0.05}, "neighbours_from_the_guest_ang": ["Mo 0.87 -1.25 -2.21", "Mo -0.97 1.37 -2.14", "Mo -2.74 -0.07 -0.14", "Mo -0.97 -2.57 -0.05", "Mo 2.75 -0.05 -0.14", "Mo 1.74 1.32 -2.08", "Mo 1.76 -2.46 -0.06", "Mo -1.84 -1.20 -2.14"]}, {"site": 3, "place": "in the foot", "nearest_atoms": "2 Mo of the edge at 2.72 to 2.95 Å, 2 Mo of the foot at 2.73 to 2.76 Å, 2 Mo of the terrace at 2.73 to 2.98 Å and 6 Mo beneath the surface at 2.75 to 3.22 Å", "beyond_the_edge_ang": 1.39, "above_the_edge_ang": -2.1, "energy_relative_to_that_in_the_terrace_eV": {"r²SCAN+rVV10": 0.7, "PBEsol": 0.66, "RPBE": 0.6}, "change_in_the_work_function_eV": {"PBEsol": 0.01}, "neighbours_from_the_guest_ang": ["Mo 1.02 -1.58 1.96", "Mo -2.73 -0.09 -0.11", "Mo 1.03 2.52 -0.21", "Mo -0.88 1.18 -2.32", "Mo 2.76 -0.08 -0.07", "Mo -0.86 -2.65 -0.13", "Mo 0.93 -1.37 -2.33", "Mo -1.72 -1.48 1.88", "Mo -1.72 2.42 -0.20", "Mo 1.82 1.17 -2.28", "Mo -1.76 -1.35 -2.31", "Mo 1.83 -2.65 -0.14"]}, {"site": 4, "place": "added against the step", "nearest_atoms": "2 Mo of the foot at 2.59 to 2.89 Å, 2 Mo of the terrace at 2.67 to 3.06 Å and 2 Mo of the edge at 2.70 to 3.04 Å", "beyond_the_edge_ang": 2.45, "above_the_edge_ang": -0.17, "energy_relative_to_that_in_the_terrace_eV": {"r²SCAN+rVV10": 0.26, "PBEsol": 0.23, "RPBE": 0.29}, "change_in_the_work_function_eV": {"PBEsol": 0.03}, "neighbours_from_the_guest_ang": ["Mo 0.95 -1.19 -2.10", "Mo -0.89 1.41 -2.09", "Mo -0.91 -2.54 0.02", "Mo -1.80 -1.12 -1.97", "Mo 1.78 -2.46 0.00", "Mo 1.80 1.37 -2.06"]}, {"site": 5, "place": "added on the terrace", "nearest_atoms": "4 Mo of the terrace at 2.55 to 2.93 Å", "above_the_terrace's_plane_ang": 1.88, "energy_relative_to_that_in_the_terrace_eV": {"r²SCAN+rVV10": 1.19, "PBEsol": 1.14, "RPBE": 1.11}, "neighbours_from_the_guest_ang": ["Mo -0.98 1.27 -1.98", "Mo 0.91 -1.36 -1.97", "Mo 1.75 1.24 -1.90", "Mo -1.80 -1.31 -1.91"]}], "clean_slab_in_PBEsol": {"work_function_eV": 4.45, "atom_of_the_terrace": {"neighbours_within_3.3_ang": 10, "filled_d_states'_centre_relative_to_the_Fermi_level_eV": -2.32}, "atom_of_the_foot": {"neighbours_within_3.3_ang": 12, "filled_d_states'_centre_relative_to_the_Fermi_level_eV": -2.53}, "atom_of_the_edge": {"neighbours_within_3.3_ang": 8, "filled_d_states'_centre_relative_to_the_Fermi_level_eV": -2.2}}, "bulk_lattices_ang": {"r²SCAN+rVV10": {"a": 3.149}, "PBEsol": {"a": 3.128}, "RPBE": {"a": 3.174}}, "run_times": ["r²SCAN+rVV10 fit of a bulk lattice, in VASP (1 atoms): 108 s on 16 vCPUs (AMD EPYC).", "PBEsol fit of a bulk lattice, in VASP (1 atoms): 34 s on 16 vCPUs (AMD EPYC).", "RPBE fit of a bulk lattice, in VASP (1 atoms): 27 s on 16 vCPUs (Intel Xeon).", "PBEsol relaxation of a slab, in VASP (23 atoms): 602 s on 16 vCPUs (AMD EPYC).", "PBEsol relaxation of a slab, in VASP, 5 runs (69 to 70 atoms): 805 to 1,614 s each on 32 vCPUs (AMD EPYC, Intel Xeon).", "PBEsol single point of a slab, in VASP, 7 runs (69 to 70 atoms): 595 to 1,593 s each on 32 vCPUs (AMD EPYC, Intel Xeon).", "r²SCAN+rVV10 single point of a slab, in VASP, 5 runs (69 to 70 atoms): 975 to 1,769 s each on 32 vCPUs (AMD EPYC, Intel Xeon).", "RPBE single point of a slab, in VASP, 5 runs (69 to 70 atoms): 889 to 1,247 s each on 32 vCPUs (AMD EPYC)."]}